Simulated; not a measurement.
{"series": "Pairs of P on a site of Si with a defect on a site of Zr in zircon-type ZrSiO4, at the charge -2", "what_changes": "the partner", "about": "These values are gathered from the members' own records, and the series may have further members that aren't given here. A pair of members is compared in the methods that have both. The methods disagree on it if two put it in opposite orders, each by more than any stated margin, and it's otherwise too close to tell if one is within that margin. Signs are counted likewise. A percentage is null where the mean size is within the margin. Agreement between methods doesn't show that they're right.", "quantities": [{"quantity": "the relaxation volume with the Fermi level tied to the valence band's edge, in Å³", "methods_and_checks": ["Plane-wave PAW DFT, from supercells' stresses, with each method on its own lattice. Against measurements, and as a share of their mean size, HSE06 missed the volumes of 12 dopants in Si, Ge, GaAs and diamond by 20% on average, the pressure shifts of 16 levels in Si, Ge, GaAs and InP by 19%, and the traceless dipoles of 6 defects in Si and diamond by 26%, with every clear sign right. Most of those levels' shifts are largely the band's own. No other host was checked, and so no oxide or nitride."], "members": [{"member": "La on a site of Zr", "HSE06": 23.1, "DD-r²SCAN": 22.5, "r²SCAN": 22.8, "HSEsol": 21.9}, {"member": "Y on a site of Zr", "note": "In the search this pair lay above its separated parts at every Fermi level, so it isn't bound, and would last only while they can't move.", "HSE06": 14.2, "DD-r²SCAN": 13.6, "r²SCAN": 13.8, "HSEsol": 13.2}], "agreement": {"margin": 0.7, "all methods": {"on_each_member's_sign": {"agree": 2, "disagree": 0}, "on_each_pair's_order": {"agree": 1, "disagree": 0}}, "DD-r²SCAN against HSE06": {"on_each_member's_sign": {"agree": 2, "disagree": 0}, "on_each_pair's_order": {"agree": 1, "disagree": 0}, "mean_difference": -0.6, "mean_absolute_difference_as_percent_of_the_mean_size": 3.2, "mean_absolute_difference_in_changes_between_members_as_percent_of_their_mean_size": 0.0}, "r²SCAN against HSE06": {"on_each_member's_sign": {"agree": 2, "disagree": 0}, "on_each_pair's_order": {"agree": 1, "disagree": 0}, "mean_difference": -0.35, "mean_absolute_difference_as_percent_of_the_mean_size": 1.9, "mean_absolute_difference_in_changes_between_members_as_percent_of_their_mean_size": 1.1}, "HSEsol against HSE06": {"on_each_member's_sign": {"agree": 2, "disagree": 0}, "on_each_pair's_order": {"agree": 1, "disagree": 0}, "mean_difference": -1.1, "mean_absolute_difference_as_percent_of_the_mean_size": 5.9, "mean_absolute_difference_in_changes_between_members_as_percent_of_their_mean_size": 2.2}}}]}